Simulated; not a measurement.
{"formula": "Na2TeCl5", "space_group": "Cmcm", "property": "Bader charges", "method": {"name": "r²SCAN+rVV10, with Bader's analysis of the density", "program": "our DFT code", "known_error": "In our tests on over 100 crystals, our DFT code's and VASP's mean charges of an element differed by 0.01 e in the median, and by about 0.3 e at most, in perchlorates, where our DFT code's match a calculation with all the electrons."}, "notes": ["Sites are numbered by element in the order of the structure's list, and are given only where an element's atoms differ by 0.05 e or more.", "A Bader charge is not an oxidation state: in a salt it's usually smaller, and in an alloy it also counts how the atoms share the space.", "Our own script averages the atoms' charges, and gives any maximum of the density on a bond between two like atoms of a non-metal or metalloid to those atoms.", "Electrons between the atoms, as in an electride, count as an atom's unless the density has a maximum there.", "The values leave out spin–orbit coupling."], "caution": "The crystal's structure or ground state is in some doubt; see the notes after the results.", "structure": {"cell": {"a": 5.783, "b": 12.518, "c": 12.708}, "sites": [["Na", "8f", 0, 0.1675, 0.0711], ["Te", "4c", 0, 0.8019, 0.25], ["Cl", "4c", 0, 0.2894, 0.25], ["Cl", "8f", 0, 0.0536, 0.6162], ["Cl", "8f", 0, 0.3301, 0.5843]], "relaxed_in": "r²SCAN+rVV10", "starting_structure": "a guess, made by putting other elements into a known structure and scaling its cell"}, "values": {"mean_charges_e": {"Na": 0.89, "Te": 1.4, "Cl": -0.64}, "charges_of_unlike_sites_e": {"Cl1": -0.63, "Cl2": -0.59, "Cl3": -0.68}, "mean_basin_volumes_Å3": {"Na": 9.6, "Te": 21.8, "Cl": 34.5}}, "ground_state": {"method": "r²SCAN+rVV10", "program": "our DFT code", "energy_above_hull_meV_per_atom": 101, "magnetic_order": "none"}, "notes_on_the_results": {"notes": ["The basins leave out 7% of the cell, where the density is under 0.001 electrons per bohr³.", "The remaining notes are on the crystal's structure and ground state.", "The crystal's relaxation moved far from the starting structure.", "In our runs, under 1% of the halogen-rich crystals that began from a measured structure were metals without moments. So the real crystal may distort, split its valences or take moments, and have a gap, though HSE06 seldom opened one in such a metal's own structure."]}, "run_times": {"this_property": ["Our DFT code, r²SCAN+rVV10 single point with Bader charges (16 atoms, 192 k-points): 31 s on 16 vCPUs (Intel Xeon)."]}}